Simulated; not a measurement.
{"formula": "FrMnCmSe3", "space_group": "Cmcm", "property": "effective masses", "method": {"name": "r²SCAN+rVV10 without spin–orbit coupling or phonons, as the bare bands' conductivity masses, averaged over each edge's carriers at 300 K", "program": "The DFT code and BoltzTraP2 26.3.1"}, "notes": ["A carrier's mass is the harmonic mean over directions.", "The distance to the next band is the least at one k-point, among the states within 0.1 eV of the edge.", "The moments are held in their order, which a real crystal may have lost at 300 K. Another order, even of nearly the same energy, can halve or double a heavy mass.", "In reality an actinide's 5f bands are much changed by spin–orbit coupling and by correlation, which are left out, so the figures for any edge that is made of them are only a rough guide.", "The remaining notes are on the crystal's structure and ground state.", "Nearly all the compounds of Cm and Fr from which the hull is built are copies of like elements' compounds, so a missing competing phase is likelier than usual.", "Without a U, the gap in r²SCAN+rVV10 of a compound with moments on an open d shell can be several times too narrow.", "r²SCAN+rVV10 can choose the wrong magnetic order, or give one to a crystal that really has none."], "caution": "Some of these results are doubtful; see the notes after them.", "structure": {"cell": {"a": 4.242, "b": 16.045, "c": 11.216}, "sites": [["Fr", "4c", 0, 0.2613, 0.25], ["Mn", "4c", 0, 0.5409, 0.25], ["Cm", "4a", 0, 0, 0], ["Se", "4c", 0, 0.9496, 0.25], ["Se", "8f", 0, 0.3812, 0.5581]], "relaxed_in": "r²SCAN+rVV10", "starting_structure": "a guess, made by putting other elements into another crystal's structure, with its cell estimated from like compounds, by learned potentials and a fit to DFT's volumes"}, "values": {"electron_mass_mₑ": 3.7, "electron_masses_by_direction_mₑ": {"along c": 2.1, "along a": 3.3, "along b": 26}, "electron_density_of_states_mass_mₑ": 3.8, "effective_density_of_conduction_states_at_300_K_per_cm3": 1.8e+20, "distance_to_the_next_conduction_band_of_its_spin_eV": 0.04, "hole_mass_mₑ": 3.5, "hole_masses_by_direction_mₑ": {"along a": 2.4, "along c": 4.5, "along b": 4.5}, "hole_density_of_states_mass_mₑ": 5.6, "effective_density_of_valence_states_at_300_K_per_cm3": 3.4e+20, "distance_to_the_next_valence_band_of_its_spin_eV": 0.0}, "ground_state": {"method": "r²SCAN+rVV10", "program": "dft", "energy_above_hull_meV_per_atom": 0, "magnetic_order": "antiferromagnetic"}, "notes_on_the_results": {"notes": ["The magnetic cell is twice as large as the crystal's primitive cell. That folds the bands, so the next band can be the same one, brought from another wavevector.", "The remaining notes are on the crystal's structure and ground state.", "In rougher runs, whose k-points may differ, another magnetic order lies only 0.7 meV per Mn or Cm atom above the one that is given, and has a gap in r²SCAN+rVV10 that is about 0.7 eV narrower.", "In its magnetic order, a distortion shifts atoms by up to 0.01 Å, which is averaged out in the structure that is given."], "on_the_method": {"known_error": "We have no test on magnets or on bands as narrow as its electrons' and holes', whose masses depend strongly on the functional, and whose real carriers often hop as small polarons."}}, "run_times": {"this_property": ["r²SCAN+rVV10 single point with band energies, 7 runs (24 atoms, 72 k-points, spin-polarised): from 2.9 min (bands at 26 k-points) to 33 min (bands at 320 k-points) on 16 vCPUs, summing to 1.8 h.", "BoltzTraP2, band interpolation and Boltzmann transport (24 atoms, 24 bands, 698 irreducible k-points): 24 s on 4 vCPUs (AMD EPYC).", "Together these used 29 vCPU-hours."]}}